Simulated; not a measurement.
{"material": "Im-3 CoSb₃(110) on F-43m GaN(110)", "family": "junctions of semiconductors and insulators", "design": {"substrate": "GaN F-43m", "film": "CoSb3", "fit": 1}, "method": "One abrupt interface between two stoichiometric slabs in vacuum, at 0 K, with the film strained to the substrate. Indices are on the axes of each space group's standard setting. Each crystal was relaxed beforehand in r²SCAN+rVV10 in VASP. The learned potential PET-MAD ranked its faces and endings, and with D3 chose the arrangement, and but for magnetic metals and some other magnets set the film's thinning and inner displacements and each slab's far face, which DFT holds as they are. r²SCAN+rVV10 in our DFT code (PAW, 480 eV, dipole correction) relaxed up to 6 Å on each side of the interface, and the same atoms of each slab alone, for up to three pairs of endings. The values are those of the pair with the highest work of separation less the cost of its two cuts, which is the potential's less what the bare slabs gain in DFT. That pair's bare film is then compared, by its shape, with a table, made once beforehand, of the substrates that this library's calculations relaxed for the same cut of its face. Here the most like of them lies clearly above the lowest in a cell that tiles this one, of those with no more paired anions. So the film is also started from that lowest slab, strained to fit, and relaxed and run in the same way as the search's. It ends 0.37 J/m² lower, so the work of separation, the film's bare levels and the dipole are that film's. The field that carries the film's band edges to the interface in the joined cell is still fitted with the search's own film. Band edges are those of the unstrained bulk crystals in HSE06, plus any spin–orbit shift, lined up by the atoms' potentials in each slab's middle, and followed to the interface along any field there. The spin–orbit shifts of GaN and CoSb₃ are from r²SCAN in VASP.", "check_against_measurements": {"summary": "The valence offsets were compared with published measurements on 103 pairs, whatever face was measured, and the conduction offsets on 40, many of them derived from measured gaps. They were 0.91 and 0.93 eV off (root mean square). Half of the valence offsets were within 0.38 eV, but 19 missed by over 1 eV, and the worst by 3.9 eV. Sorted afterwards, those with a face that is said to be made neutral by a partly filled plane, or with a warning of a field, did no better than predicting no change, and those with a gap of over 6 eV were about 1.2 eV off. The work and the dipole are unchecked. About a fifth of the library was added after this comparison: most of its magnets, ordered alloys and semimetals, every crystal of over 24 atoms, and those with Pr, Nd or a noble gas.", "properties": {"valence offset": {"bar": "missed, with a mean error in a change of 0.92 eV, against a bar of 0.35 and 1.76 for predicting no change", "least_change_taken_as_resolved": "0.95 eV"}, "conduction offset": {"bar": "missed, with a mean error in a change of 0.70 eV, against a bar of 0.35 and 1.42 for predicting no change", "least_change_taken_as_resolved": "0.95 eV"}}}, "known_limit": "Our DFT code often warns that a k-mesh, which is shifted off Γ, lacks the crystal's symmetry. For 107 bulk crystals with that warning, the HSE06 gaps were within 0.1 eV of VASP's. Its effect on the slabs is untested.", "warnings": ["Nothing tests how far the two crystals would react in time, or whether this interface could be grown. Other faces, endings or oxygen contents can give very different values."], "caution": "Some of these results are doubtful; see the notes after them.", "substrate": {"formula": "GaN", "space_group": "F-43m", "lattice_lengths_A": [4.497, 4.497, 4.497], "face": "(110)", "cells_in_the_ending": 1, "outer_planes_before_relaxing": "GaN, GaN at 1.6 Å", "on_the_relaxed_bare_face": "each element's outermost atom lies at a depth of 0.0 Å for N and 0.2 Å for Ga", "hse06_gap_eV": 3.0, "r2scan_rvv10_gap_without_spin_orbit_coupling_eV": 2.14, "spin_orbit_coupling_included": true, "bare_ionisation_energy_eV": 6.66, "bare_electron_affinity_eV": 3.66}, "film": {"formula": "CoSb3", "space_group": "Im-3", "lattice_lengths_A": [9.019, 9.019, 9.019], "face": "(110)", "cells_in_the_ending": 1, "outer_planes_before_relaxing": "Co, Sb₃ at 1.0 Å, Sb₂ at 2.1 Å (the cut goes through a plane of Co₂, and leaves it partly filled, with Co)", "on_the_relaxed_bare_face": "each element's outermost atom lies at a depth of 0.0 Å for Sb and 1.4 Å for Co", "note": "The lattice lengths are the unstrained crystal's, and the bare levels the strained film's.", "hse06_gap_eV": 0.76, "r2scan_rvv10_gap_without_spin_orbit_coupling_eV": 0.49, "spin_orbit_coupling_included": true, "bare_ionisation_energy_eV": 4.65, "bare_electron_affinity_eV": 3.88}, "fit": "1 cell of CoSb₃(110) on 4 of GaN(110), with [1-1-1] along [1-1-1], in 57.2 Å² and 160 atoms; the film is strained by −0.3% and −0.3% in the plane and +0.3% along its normal", "values": {"valence_offset_eV": 1.93, "conduction_offset_eV": -0.32, "work_of_separation_J_per_m2": 1.19, "shortest_distance_across_A": 1.92, "interface_dipole_eV": -0.09, "alignment": "straddling (type I), with the lower conduction edge in CoSb₃ and the higher valence edge in CoSb₃"}, "standard_errors": {}, "definitions": {"valence_offset_eV": "The film's valence edge less the substrate's.", "conduction_offset_eV": "The film's conduction edge less the substrate's.", "work_of_separation_J_per_m2": "The energy to part the interface into two relaxed slabs, with the film still strained.", "shortest_distance_across_A": "The shortest distance between an atom of the substrate and one of the film.", "interface_dipole_eV": "How far joining raises the film's levels against the substrate's, from where a common vacuum level puts them."}, "search": ["the learned potential PET-MAD, with D3's dispersion, relaxed 32 placings of 2 pairs of endings, and has a work of separation of 1.59 J/m² for this one, against its own bare slabs", "GaN ends, before relaxing and in one cell of its face, in GaN, GaN at 1.6 Å", "CoSb₃ ends, before relaxing and in one cell of its face, in Co, Sb₃ at 1.0 Å, Sb₂ at 2.1 Å (the cut goes through a plane of Co₂, and leaves it partly filled, with Co)"], "other_endings": ["with CoSb₃ ending in CoSb, Sb₂ at 1.1 Å, Sb₃ at 2.1 Å (the cut goes through a plane of Co₂Sb₂, and leaves it partly filled, with CoSb), the search's own cells rank 0.27 J/m² behind in the same DFT, and that pair was taken no further"], "bonding": "shortest distance across 1.92 Å (Co–N, the film's atom first); contacts within 1.17 times their covalent radii and 0.7 Å of both atoms' shortest: Co–N 1.7 per nm² at 1.92 Å, Sb–N 3.5 per nm² at 2.19–2.20 Å, Sb–Ga 10.5 per nm² at 2.79–2.94 Å", "structure": {"cell_A": [[6.359, 4.497, 0.0], [-6.359, 4.497, 0.0], [0.0, 0.0, 57.6]], "symbols": "Ga N Ga N Ga N Ga N Ga N Ga N Ga N Ga N Ga N Ga N Ga N Ga N Ga N Ga N Ga N Ga N Ga N Ga N Ga N Ga N Ga N Ga N Ga N Ga N Ga N Ga N Ga N Ga N Ga N Ga N Ga N Ga N Ga N Ga N Ga N Ga N Ga N Ga N Ga N Ga N Ga N Ga N Ga N Ga N Ga N Ga N Ga N Ga N Co Sb Sb Sb Sb Sb Sb Co Co Sb Sb Sb Sb Sb Sb Co Co Sb Sb Sb Sb Sb Sb Co Co Sb Sb Sb Sb Sb Sb Co Co Sb Sb Sb Sb Sb Sb Co Co Sb Sb Sb Sb Sb Sb Co Co Sb Sb Sb Sb Sb Sb Co Co Sb Sb Sb Sb Sb Sb Co", "substrate_atoms": 96, "positions_from_the_learned_potential_A": [[-1.59, 6.96, 7.21], [0.0, 7.86, 6.99], [-3.18, 4.51, 8.54], [-1.59, 5.61, 8.58], [-1.59, 6.75, 10.2], [3.18, 3.38, 10.17], [-3.18, 4.5, 11.76], [-1.59, 5.62, 11.76], [-1.59, 6.74, 13.35], [3.18, 3.37, 13.35], [-0.0, 4.5, 14.94], [-1.59, 5.62, 14.94], [-1.59, 6.74, 16.53], [-0.0, 7.87, 16.53], [-3.18, 4.5, 18.12], [-1.59, 5.62, 18.12], [-1.59, 6.74, 19.69], [3.18, 3.37, 19.69], [-3.18, 4.5, 21.28], [-1.59, 5.61, 21.28], [-1.6, 6.74, 22.85], [3.16, 3.35, 22.8], [-3.19, 4.49, 24.44], [-1.62, 5.63, 24.47], [1.59, 2.47, 7.21], [3.18, 3.36, 6.99], [0.0, 0.02, 8.54], [-4.77, 5.61, 8.58], [1.59, 2.26, 10.2], [0.0, 3.38, 10.17], [0.0, 0.0, 11.76], [1.59, 1.12, 11.76], [1.59, 2.25, 13.35], [0.0, 3.37, 13.35], [-3.18, 4.5, 14.94], [1.59, 1.12, 14.94], [1.59, 2.25, 16.53], [3.18, 3.37, 16.53], [0.0, 0.0, 18.12], [1.59, 1.12, 18.12], [1.59, 2.25, 19.7], [0.0, 3.37, 19.72], [-0.01, 0.01, 21.26], [1.58, 1.12, 21.29], [1.56, 2.27, 22.85], [-0.01, 3.4, 22.96], [0.04, 8.93, 24.41], [1.59, 1.16, 24.46], [1.59, 6.96, 7.21], [-3.18, 3.36, 6.99], [0.0, 4.51, 8.54], [1.59, 5.61, 8.58], [1.59, 6.75, 10.2], [0.0, 7.88, 10.17], [0.0, 4.5, 11.76], [1.59, 5.62, 11.76], [1.59, 6.74, 13.35], [0.0, 7.87, 13.35], [3.18, 4.5, 14.94], [1.59, 5.62, 14.94], [1.59, 6.74, 16.53], [-3.18, 3.37, 16.53], [0.0, 4.5, 18.12], [1.59, 5.62, 18.12], [1.58, 6.75, 19.69], [-0.0, 7.86, 19.7], [-0.01, 4.49, 21.31], [1.59, 5.61, 21.29], [1.59, 6.74, 22.84], [0.01, 7.85, 22.82], [-0.02, 4.53, 24.56], [1.59, 5.66, 24.51], [-1.59, 2.47, 7.21], [0.0, 3.36, 6.99], [3.18, 4.51, 8.54], [4.77, 5.61, 8.58], [-1.59, 2.26, 10.2], [-3.18, 3.38, 10.17], [3.18, 4.5, 11.76], [-1.59, 1.12, 11.76], [-1.59, 2.25, 13.35], [-3.18, 3.37, 13.35], [-0.0, 8.99, 14.94], [4.77, 5.62, 14.94], [-1.59, 2.25, 16.53], [-0.0, 3.37, 16.53], [3.18, 4.5, 18.12], [-1.59, 1.12, 18.12], [-1.59, 2.25, 19.71], [-3.18, 3.37, 19.71], [3.19, 4.51, 21.24], [-1.58, 1.14, 21.32], [-1.58, 2.25, 22.94], [-3.17, 3.36, 22.87], [3.13, 4.47, 24.35], [4.77, 5.51, 24.48], [-1.72, 2.57, 50.61], [0.44, 1.79, 49.9], [0.24, 7.88, 49.83], [-1.88, 4.84, 49.84], [3.48, 6.27, 48.7], [3.65, 3.4, 48.71], [0.2, 4.84, 47.82], [1.34, 7.09, 47.7], [1.4, 2.61, 47.72], [-3.89, 4.83, 47.67], [-0.71, 7.93, 46.58], [-0.72, 1.81, 46.64], [-1.85, 4.85, 45.62], [2.4, 3.36, 45.53], [2.39, 6.34, 45.51], [-1.8, 7.09, 44.5], [-1.8, 2.6, 44.49], [0.38, 6.35, 43.48], [0.38, 3.35, 43.47], [4.62, 4.85, 43.38], [-2.85, 6.28, 42.36], [-2.85, 3.41, 42.36], [0.26, 0.35, 41.34], [1.38, 2.6, 41.3], [1.38, 7.09, 41.3], [2.5, 4.85, 41.26], [-0.74, 3.42, 40.23], [-0.74, 6.28, 40.23], [4.5, 4.84, 39.21], [-3.97, 3.34, 39.12], [2.39, 1.84, 39.12], [-1.8, 2.6, 38.1], [-1.8, 7.09, 38.1], [0.38, 1.86, 37.08], [0.38, 7.85, 37.08], [-1.74, 4.85, 36.98], [3.5, 6.28, 35.96], [3.51, 3.41, 35.96], [0.26, 4.84, 34.94], [1.38, 7.09, 34.9], [1.38, 2.6, 34.9], [-3.85, 4.85, 34.86], [-0.74, 7.91, 33.83], [-0.74, 1.78, 33.83], [-1.86, 4.84, 32.81], [2.39, 3.34, 32.72], [2.39, 6.34, 32.72], [-1.8, 7.09, 31.7], [-1.8, 2.6, 31.7], [0.38, 6.33, 30.72], [0.36, 3.36, 30.66], [4.69, 4.84, 30.62], [-2.95, 6.23, 29.66], [-2.86, 3.39, 29.52], [0.48, 0.34, 28.67], [1.39, 2.62, 28.48], [1.36, 7.03, 28.51], [2.51, 4.85, 28.56], [-0.71, 3.39, 27.24], [-0.85, 6.21, 27.71], [4.71, 4.94, 26.71], [1.66, 7.27, 26.01], [2.21, 2.47, 26.11], [-1.72, 7.13, 25.67]], "relaxed_positions_A": [[-1.59, 6.96, 7.21], [0.0, 7.86, 6.99], [-3.18, 4.51, 8.54], [-1.59, 5.61, 8.58], [-1.59, 6.75, 10.2], [3.18, 3.38, 10.17], [-3.18, 4.5, 11.76], [-1.59, 5.62, 11.76], [-1.59, 6.74, 13.35], [3.18, 3.37, 13.35], [0.0, 4.5, 14.94], [-1.59, 5.62, 14.94], [-1.59, 6.74, 16.53], [0.0, 7.87, 16.53], [-3.18, 4.5, 18.12], [-1.59, 5.62, 18.12], [-1.59, 6.74, 19.7], [3.18, 3.37, 19.69], [-3.18, 4.5, 21.29], [-1.59, 5.62, 21.29], [-1.59, 6.75, 22.86], [3.16, 3.36, 22.81], [-3.18, 4.47, 24.45], [-1.62, 5.62, 24.47], [1.59, 2.47, 7.21], [3.18, 3.36, 6.99], [0.0, 0.02, 8.54], [-4.77, 5.61, 8.58], [1.59, 2.26, 10.2], [0.0, 3.38, 10.17], [0.0, 0.0, 11.76], [1.59, 1.12, 11.76], [1.59, 2.25, 13.35], [0.0, 3.37, 13.35], [-3.18, 4.5, 14.94], [1.59, 1.12, 14.94], [1.59, 2.25, 16.53], [3.18, 3.37, 16.53], [0.0, 0.0, 18.12], [1.59, 1.12, 18.12], [1.59, 2.25, 19.71], [0.0, 3.38, 19.72], [-0.01, 0.01, 21.28], [1.58, 1.12, 21.3], [1.57, 2.26, 22.88], [-0.01, 3.4, 22.95], [0.04, 8.93, 24.46], [1.61, 1.16, 24.48], [1.59, 6.96, 7.21], [-3.18, 3.36, 6.99], [0.0, 4.51, 8.54], [1.59, 5.61, 8.58], [1.59, 6.75, 10.2], [0.0, 7.88, 10.17], [0.0, 4.5, 11.76], [1.59, 5.62, 11.76], [1.59, 6.74, 13.35], [0.0, 7.87, 13.35], [3.18, 4.5, 14.94], [1.59, 5.62, 14.94], [1.59, 6.74, 16.53], [-3.18, 3.37, 16.53], [0.0, 4.5, 18.12], [1.59, 5.62, 18.12], [1.58, 6.75, 19.7], [-0.0, 7.87, 19.7], [-0.01, 4.49, 21.32], [1.59, 5.61, 21.29], [1.59, 6.73, 22.86], [0.02, 7.85, 22.84], [-0.03, 4.5, 24.6], [1.59, 5.66, 24.53], [-1.59, 2.47, 7.21], [0.0, 3.36, 6.99], [3.18, 4.51, 8.54], [4.77, 5.61, 8.58], [-1.59, 2.26, 10.2], [-3.18, 3.38, 10.17], [3.18, 4.5, 11.76], [-1.59, 1.12, 11.76], [-1.59, 2.25, 13.35], [-3.18, 3.37, 13.35], [0.0, 8.99, 14.94], [4.77, 5.62, 14.94], [-1.59, 2.25, 16.53], [0.0, 3.37, 16.53], [3.18, 4.5, 18.12], [-1.59, 1.12, 18.12], [-1.59, 2.26, 19.71], [-3.18, 3.37, 19.71], [3.19, 4.51, 21.26], [-1.58, 1.14, 21.3], [-1.58, 2.24, 22.94], [-3.18, 3.35, 22.87], [3.15, 4.47, 24.39], [4.77, 5.5, 24.43], [-1.73, 2.49, 50.69], [0.43, 1.71, 49.97], [0.23, 7.8, 49.91], [-1.89, 4.75, 49.92], [3.47, 6.19, 48.78], [3.64, 3.32, 48.78], [0.19, 4.76, 47.89], [1.33, 7.01, 47.78], [1.39, 2.53, 47.8], [-3.9, 4.75, 47.74], [-0.72, 7.85, 46.66], [-0.73, 1.73, 46.71], [-1.87, 4.77, 45.7], [2.38, 3.28, 45.61], [2.38, 6.25, 45.59], [-1.81, 7.01, 44.57], [-1.81, 2.52, 44.57], [0.37, 6.27, 43.55], [0.37, 3.27, 43.55], [4.61, 4.76, 43.46], [-2.87, 6.2, 42.44], [-2.86, 3.33, 42.43], [0.25, 0.27, 41.42], [1.37, 2.52, 41.37], [1.37, 7.01, 41.37], [2.49, 4.77, 41.33], [-0.75, 3.34, 40.31], [-0.75, 6.19, 40.3], [4.49, 4.76, 39.28], [-3.99, 3.26, 39.19], [2.38, 1.76, 39.19], [-1.81, 2.52, 38.17], [-1.81, 7.01, 38.17], [0.37, 1.77, 37.16], [0.37, 7.77, 37.15], [-1.75, 4.76, 37.06], [3.49, 6.2, 36.04], [3.5, 3.33, 36.03], [0.25, 4.76, 35.02], [1.37, 7.01, 34.97], [1.37, 2.52, 34.97], [-3.87, 4.77, 34.93], [-0.75, 7.83, 33.91], [-0.75, 1.7, 33.91], [-1.87, 4.76, 32.89], [2.37, 3.26, 32.79], [2.38, 6.26, 32.8], [-1.81, 7.01, 31.77], [-1.81, 2.52, 31.77], [0.36, 6.25, 30.78], [0.34, 3.3, 30.71], [4.68, 4.76, 30.71], [-2.95, 6.16, 29.73], [-2.88, 3.32, 29.58], [0.49, 0.27, 28.77], [1.4, 2.56, 28.51], [1.34, 6.95, 28.57], [2.53, 4.79, 28.63], [-0.66, 3.32, 27.18], [-0.87, 6.16, 27.75], [4.75, 4.89, 26.81], [1.68, 7.23, 26.05], [2.3, 2.44, 26.14], [-1.65, 7.1, 25.69]], "largest_force_eV_per_A": 0.052}, "notes_on_the_results": {"warnings": ["The slab of CoSb₃ carries a field, by which its levels are put 0.13 eV lower at the interface than in its middle. The values are less sure for that.", "Alone, the slab of CoSb₃ has states deep in its gap, as a face that isn't fully reconstructed does. Its bare levels, the dipole and the work may therefore be far from a real surface's, and so may the line-up where the crystals hardly bond.", "The joined cell has next to no gap in r²SCAN, so the offsets depend on how the states there are filled.", "Alone, the slab of CoSb₃ has rearranged, moving an atom of Co by 2.4 Å. Its bare levels are that slab's, and the work is measured against it.", "The joined cell is the search's own, and wasn't started again from the lower bare film, so it may not be the lowest. A lower one would have a higher work, and could have another line-up and dipole.", "The comparison with measurements had each search's own bare slabs and joined cell, so it doesn't test a work that is found this way.", "The comparison with measurements had no search of the whole zone, and took every spin–orbit shift from r²SCAN, so it doesn't test how the edges of CoSb₃ are found here."]}, "run_times": ["structure search with the learned potential PET-MAD and D3 (160 atoms): 284 s on 16 vCPUs (AMD EPYC).", "r²SCAN+rVV10 potentials and edges of a bulk crystal in our DFT code, 2 runs (2 to 16 atoms): 6 s each on 16 vCPUs (AMD EPYC).", "HSE06 band edges of a bulk crystal in our DFT code, 2 runs (2 to 16 atoms): 4 to 13 s each on 16 vCPUs (AMD EPYC).", "r²SCAN+rVV10 relaxation of a slab in our DFT code, 5 runs (64 to 160 atoms): 54 to 764 s each on 16 vCPUs (Intel Xeon).", "r²SCAN+rVV10 single point of a slab in our DFT code, 5 runs (64 to 160 atoms): 100 to 448 s each on 16 vCPUs (Intel Xeon).", "r²SCAN+rVV10 relaxation of the film that starts from the table's slab in our DFT code (64 atoms): 165 s on 16 vCPUs (Intel Xeon).", "r²SCAN+rVV10 single point of the film that starts from the table's slab in our DFT code (64 atoms): 199 s on 16 vCPUs (Intel Xeon).", "HSE06 band edges of GaN, at listed points and over the zone, in our DFT code (2 atoms): 10 s on 16 vCPUs (Intel Xeon).", "HSE06 band edges of CoSb₃, at listed points and over the zone, in our DFT code (16 atoms): 22 s on 16 vCPUs (Intel Xeon)."]}